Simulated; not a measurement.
{"series": "Adsorption of MeOH on NHx-ended nitrides", "what_changes": "the nitride", "about": "These values are gathered from the members' own records, and the series may have further members that aren't given here. A pair of members is compared in the methods that have both. The methods disagree on it if two put it in opposite orders, each by more than any stated margin, and it's otherwise too close to tell if one is within that margin. Signs are counted likewise. A percentage is null where the mean size is within the margin. Agreement between methods doesn't show that they're right.", "quantities": [{"quantity": "adsorption energy, in eV", "methods_and_checks": ["Plane-wave PAW DFT, with one adsorbate in a periodic slab's cell. A learned potential proposed the poses, r²SCAN+rVV10 relaxed the best, and the other functionals took its lowest structure, which they relaxed again on metals and left as it was elsewhere, so another form may be lower in them. Each value is for the lowest structure found in which the adsorbate stays whole, counted from the clean slab and the free adsorbate, and is negative for binding. A member that reacted in every start, or in effect in its lowest structure, is missing. Reactions weren't searched for and no barrier was calculated, so a member with no remark on a lower product may be only metastable too. Members can also differ in their cell, as each one's coverage shows, and unlike surfaces in their slab's thickness and in how fully they're ended."], "members": [{"member": "AlN(0001), with NH₂ on three in four of the top Al atoms and NH₃ on the rest", "note": "1.0 per nm²; hydrogen-bonded; its class is unchecked against measurements", "r²SCAN+rVV10": -0.43, "rev-vdW-DF2": -0.38, "RPBE-D3": -0.4, "HSE06-D3": -0.41, "ωB97M-V": -0.4}, {"member": "β-Si₃N₄(0001) with 6.0 NH₂ and 6.0 NH per nm²", "note": "0.7 per nm²; hydrogen-bonded; its class is unchecked against measurements", "r²SCAN+rVV10": -0.53, "rev-vdW-DF2": -0.49, "RPBE-D3": -0.53, "HSE06-D3": -0.51, "ωB97M-V": -0.5}, {"member": "TiN(111), with a full layer of NH in the places of the next N", "note": "1.1 per nm²; hydrogen-bonded; its class is unchecked against measurements", "r²SCAN+rVV10": -0.44, "rev-vdW-DF2": -0.36, "vdW-DF2": -0.31}, {"member": "GaN(0001), with NH₂ on three in four of the top Ga atoms and NH₃ on the rest", "note": "1.0 per nm²; hydrogen-bonded; its class is unchecked against measurements", "r²SCAN+rVV10": -0.44, "rev-vdW-DF2": -0.38, "RPBE-D3": -0.38, "HSE06-D3": -0.41, "ωB97M-V": -0.4}, {"member": "θ-TaN(0001), with a full layer of NH in the places of the next N", "note": "1.1 per nm²; hydrogen-bonded; its class is unchecked against measurements", "r²SCAN+rVV10": -0.43, "rev-vdW-DF2": -0.34, "vdW-DF2": -0.31}], "agreement": {"margin": 0.05, "all methods": {"on_each_member's_sign": {"agree": 5, "disagree": 0}, "on_each_pair's_order": {"agree": 4, "disagree": 0, "too_close_to_tell": 6}}, "rev-vdW-DF2 against r²SCAN+rVV10": {"on_each_member's_sign": {"agree": 5, "disagree": 0}, "on_each_pair's_order": {"agree": 4, "disagree": 0, "too_close_to_tell": 6}, "mean_difference": 0.064, "mean_absolute_difference_as_percent_of_the_mean_size": 14.1, "mean_absolute_difference_in_changes_between_members_as_percent_of_their_mean_size": null}, "RPBE-D3 against r²SCAN+rVV10": {"on_each_member's_sign": {"agree": 3, "disagree": 0}, "on_each_pair's_order": {"agree": 2, "disagree": 0, "too_close_to_tell": 1}, "mean_difference": 0.03, "mean_absolute_difference_as_percent_of_the_mean_size": 6.4, "mean_absolute_difference_in_changes_between_members_as_percent_of_their_mean_size": 60.0}, "HSE06-D3 against r²SCAN+rVV10": {"on_each_member's_sign": {"agree": 3, "disagree": 0}, "on_each_pair's_order": {"agree": 2, "disagree": 0, "too_close_to_tell": 1}, "mean_difference": 0.0233, "mean_absolute_difference_as_percent_of_the_mean_size": 5.0, "mean_absolute_difference_in_changes_between_members_as_percent_of_their_mean_size": 10.0}, "ωB97M-V against r²SCAN+rVV10": {"on_each_member's_sign": {"agree": 3, "disagree": 0}, "on_each_pair's_order": {"agree": 2, "disagree": 0, "too_close_to_tell": 1}, "mean_difference": 0.0333, "mean_absolute_difference_as_percent_of_the_mean_size": 7.1, "mean_absolute_difference_in_changes_between_members_as_percent_of_their_mean_size": 10.0}, "vdW-DF2 against r²SCAN+rVV10": {"on_each_member's_sign": {"agree": 2, "disagree": 0}, "on_each_pair's_order": {"agree": 0, "disagree": 0, "too_close_to_tell": 1}, "mean_difference": 0.125, "mean_absolute_difference_as_percent_of_the_mean_size": 28.7, "mean_absolute_difference_in_changes_between_members_as_percent_of_their_mean_size": null}}}]}